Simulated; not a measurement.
{"material": "Fd-3m LiZn(100) on I4₁/a HfGeO₄(001)", "family": "metals on semiconductors and insulators", "design": {"substrate": "HfGeO4", "film": "LiZn", "fit": 1}, "method": "One abrupt interface between two stoichiometric slabs in vacuum, at 0 K, with the film strained to the substrate. Indices are on the axes of each space group's standard setting. Each crystal was relaxed beforehand in r²SCAN+rVV10 in VASP. The learned potential PET-MAD ranked its faces and endings, and with D3 chose the arrangement, and but for magnetic metals and some other magnets set the film's thinning and inner displacements and each slab's far face, which DFT holds as they are. r²SCAN+rVV10 in our DFT code (PAW, 480 eV, dipole correction) relaxed up to 6 Å on each side of the interface, and the same atoms of each slab alone, for up to three pairs of endings. The values are those of the pair with the highest work of separation less the cost of its two cuts, which is the potential's less what the bare slabs gain in DFT. Band edges are those of the unstrained bulk crystals in HSE06, plus any spin–orbit shift from r²SCAN in VASP, lined up by the atoms' potentials in each slab's middle, and followed to the interface along any field there.", "check_against_measurements": {"summary": "The barriers were compared with published measurements on 249 pairs, whatever face was measured and with a pair's two barriers related by its measured gap, and were 0.45 eV off for electrons and 0.53 for holes (root mean square), with the largest misses on wide gaps. Their differences between two substrates under one metal beat predicting none, though for electrons only narrowly without the gaps of over 5 eV, but those between two metals on one substrate didn't: they were 0.44 eV off against 0.38, though 70% of those measured at 0.2 eV or more had the right sign. The works were compared with those of 62 pairs, mostly from liquid drops on ceramics or glass and then raised by 28% (the median by which the solid metals' calculated surface energies exceed their liquids' measured surface tensions), and were 0.76 J/m² too high on average, most of all on nitrides, SiC and diamond, and their differences were worse than predicting none (1.04 against 0.54 J/m²). The dipole is unchecked. Where two metals' barriers were calculated to differ by 0.65 eV or more, the measured difference was typically a third of that, so a ranking of metals is the calculation's, and may not hold in real contacts. The 25 electron barriers that were calculated at 0.6 eV or less, with 1.5 eV or more for holes, were 0.5 eV too low on average. About a fifth of the library was added after this comparison: most of its magnets, ordered alloys and semimetals, every crystal of over 24 atoms, and those with Pr, Nd or a noble gas. Eleven electron barriers with those metals, seven of them Cr's, were then 0.77 eV off, or 0.43 without Cr on BN, which was 2.2 eV too low. Three more were stopped unfinished.", "properties": {"electron barrier": {"bar": "missed, with an error in a change of substrate of 0.63 eV, against a bar of 0.40 and 1.31 for predicting no change", "least_change_taken_as_resolved": "0.65 eV"}, "hole barrier": {"bar": "missed, with an error in a change of substrate of 0.80 eV, against a bar of 0.40 and 1.71 for predicting no change", "least_change_taken_as_resolved": "0.8 eV"}}, "failed": {"a barrier's change between two metals on one substrate": "an error of 0.44 eV, against a bar of 0.40 and 0.38 for predicting no change", "work of separation": "an error in a change of 1.04 J/m², against a bar of 0.45 and 0.54 for predicting no change"}}, "known_limit": "Against measurements of liquid metals on crystals with a gap, this method's works of separation did worse than predicting no change. They are those of ideal, clean faces, and can be many times the measured ones, above all on diamond, SiC and nitrides. Our DFT code often warns that a k-mesh, which is shifted off Γ, lacks the crystal's symmetry. For 107 bulk crystals with that warning, the HSE06 gaps were within 0.1 eV of VASP's. Its effect on the slabs is untested.", "warnings": ["Nothing tests how far the two crystals would react in time, or whether this interface could be grown. Other faces, endings or oxygen contents can give very different values."], "caution": "Some of these results are doubtful; see the notes after them.", "substrate": {"formula": "HfGeO4", "space_group": "I4_1/a", "lattice_lengths_A": [4.846, 4.846, 10.453], "face": "(001)", "cells_in_the_ending": 1, "outer_planes_before_relaxing": "O₂, HfGe at 0.9 Å, O₂ at 1.7 Å, O₂ at 2.6 Å", "on_the_relaxed_bare_face": "each element's outermost atom lies at a depth of 0.0 Å for O, 0.7 Å for Ge and 1.0 Å for Hf", "hse06_gap_eV": 6.24, "r2scan_rvv10_gap_without_spin_orbit_coupling_eV": 5.04, "spin_orbit_coupling_included": true, "bare_ionisation_energy_eV": 8.93, "bare_electron_affinity_eV": 2.69}, "film": {"formula": "LiZn", "space_group": "Fd-3m", "lattice_lengths_A": [6.076, 6.076, 6.076], "face": "(100)", "cells_in_the_ending": 1, "outer_planes_before_relaxing": "LiZn, LiZn at 1.5 Å", "on_the_relaxed_bare_face": "each element's outermost atom lies at a depth of 0.0 Å for Li and 0.5 Å for Zn", "note": "The lattice lengths are the unstrained crystal's, and the bare levels the strained film's.", "bare_work_function_eV": 3.35}, "fit": "5 cells of LiZn(100) on 4 of HfGeO₄(001), with [031] along [100], in 93.9 Å² and 248 atoms; the film is strained by +0.9% and +0.9% in the plane and −1.0% along its normal", "values": {"electron_barrier_eV": 1.18, "hole_barrier_eV": 5.06, "work_of_separation_J_per_m2": 1.14, "shortest_distance_across_A": 1.85, "interface_dipole_eV": -0.52}, "standard_errors": {}, "definitions": {"electron_barrier_eV": "The substrate's conduction edge less the Fermi level.", "hole_barrier_eV": "The Fermi level less the substrate's valence edge.", "work_of_separation_J_per_m2": "The energy to part the interface into two relaxed slabs, with the film still strained.", "shortest_distance_across_A": "The shortest distance between an atom of the substrate and one of the film.", "interface_dipole_eV": "How far joining raises the film's levels against the substrate's, from where a common vacuum level puts them."}, "search": ["the learned potential PET-MAD, with D3's dispersion, relaxed 32 placings, and has a work of separation of 1.48 J/m² for this one", "HfGeO₄ ends, before relaxing and in one cell of its face, in O₂, HfGe at 0.9 Å, O₂ at 1.7 Å, O₂ at 2.6 Å", "LiZn ends, before relaxing and in one cell of its face, in LiZn, LiZn at 1.5 Å"], "other_endings": [], "bonding": "shortest distance across 1.85 Å (Li–O, the film's atom first); contacts within 1.17 times their covalent radii and 0.7 Å of both atoms' shortest: Li–O 6.4 per nm² at 1.85–2.03 Å, Zn–O 2.1 per nm² at 2.05–2.09 Å, Zn–Ge 1.1 per nm² at 2.71 Å, Zn–Hf 1.1 per nm² at 3.44 Å", "structure": {"cell_A": [[9.691, 0.0, 0.0], [0.0, 9.691, 0.0], [0.0, 0.0, 44.8]], "symbols": "O O Hf Ge O O O O Hf Ge O O O O Hf Ge O O O O Hf Ge O O O O Hf Ge O O O O Hf Ge O O O O Hf Ge O O O O Hf Ge O O O O Hf Ge O O O O Hf Ge O O O O Hf Ge O O O O Hf Ge O O O O Hf Ge O O O O Hf Ge O O O O Hf Ge O O O O Hf Ge O O O O Hf Ge O O O O Hf Ge O O O O Hf Ge O O O O Hf Ge O O O O Hf Ge O O O O Hf Ge O O O O Hf Ge O O O O Hf Ge O O O O Hf Ge O O O O Hf Ge O O O O Hf Ge O O O O Hf Ge O O Li Zn Li Zn Li Zn Li Zn Li Zn Li Zn Li Zn Li Zn Li Zn Li Zn Li Zn Li Zn Li Zn Li Zn Li Zn Li Zn Li Zn Li Zn Li Zn Li Zn Li Zn Li Zn Li Zn Li Zn Li Zn Li Zn Li Zn Li Zn Li Zn Li Zn Li Zn Li Zn Li Zn Li Zn Li Zn Li Zn Li Zn Li Zn Li Zn Li Zn", "substrate_atoms": 168, "positions_from_the_learned_potential_A": [[3.8, 3.6, 7.24], [1.05, 1.24, 7.24], [2.42, 2.42, 8.22], [0.0, 9.69, 7.96], [3.6, 0.88, 8.91], [1.24, 3.97, 8.91], [1.32, 1.58, 9.94], [3.52, 3.27, 9.94], [2.42, 9.69, 10.75], [9.69, 2.42, 10.75], [0.84, 3.73, 11.6], [4.0, 1.12, 11.6], [1.58, 1.12, 12.52], [3.26, 3.72, 12.52], [0.0, 0.0, 13.38], [2.42, 2.42, 13.38], [1.12, 3.26, 14.24], [3.72, 1.58, 14.24], [3.72, 4.01, 15.13], [1.12, 0.84, 15.13], [0.0, 2.42, 15.99], [2.42, 0.0, 15.99], [3.26, 1.3, 16.86], [1.58, 3.54, 16.86], [4.01, 3.54, 17.74], [0.84, 1.3, 17.74], [2.42, 2.42, 18.61], [0.0, 0.0, 18.61], [3.54, 0.82, 19.5], [1.3, 4.02, 19.49], [1.28, 1.53, 20.36], [3.54, 3.28, 20.36], [2.39, 9.67, 21.21], [9.66, 2.32, 21.22], [0.97, 3.58, 22.02], [3.93, 1.21, 22.05], [1.51, 1.09, 23.02], [3.32, 3.73, 23.07], [9.67, 9.54, 23.77], [2.39, 2.41, 23.81], [1.19, 3.29, 24.78], [3.5, 1.44, 24.77], [3.8, 8.45, 7.24], [1.05, 6.09, 7.24], [2.42, 7.27, 8.22], [0.0, 4.84, 7.96], [3.6, 5.72, 8.91], [1.24, 8.81, 8.91], [1.32, 6.42, 9.94], [3.52, 8.11, 9.94], [2.42, 4.84, 10.75], [9.69, 7.27, 10.75], [0.84, 8.58, 11.6], [4.0, 5.96, 11.6], [1.58, 5.97, 12.52], [3.26, 8.57, 12.52], [0.0, 4.85, 13.38], [2.42, 7.27, 13.38], [1.12, 8.11, 14.24], [3.72, 6.43, 14.24], [3.72, 8.85, 15.13], [1.12, 5.68, 15.13], [0.0, 7.27, 15.99], [2.42, 4.85, 15.99], [3.26, 6.15, 16.86], [1.58, 8.39, 16.86], [4.01, 8.39, 17.74], [0.84, 6.15, 17.74], [2.42, 7.27, 18.61], [0.0, 4.85, 18.61], [3.57, 5.7, 19.51], [1.25, 8.82, 19.53], [1.35, 6.43, 20.41], [3.56, 8.11, 20.42], [2.48, 4.86, 21.19], [9.66, 7.2, 21.18], [0.75, 8.47, 22.16], [4.1, 5.96, 22.11], [1.68, 5.95, 23.08], [3.26, 8.55, 23.02], [0.17, 4.67, 23.64], [2.5, 7.25, 23.95], [1.32, 8.26, 24.85], [3.83, 6.41, 24.77], [8.64, 3.6, 7.24], [5.89, 1.24, 7.24], [7.27, 2.42, 8.22], [4.85, 9.69, 7.96], [8.45, 0.88, 8.91], [6.09, 3.97, 8.91], [6.17, 1.58, 9.94], [8.37, 3.27, 9.94], [7.27, 9.69, 10.75], [4.85, 2.42, 10.75], [5.69, 3.73, 11.6], [8.85, 1.12, 11.6], [6.43, 1.12, 12.52], [8.11, 3.72, 12.52], [4.85, 0.0, 13.38], [7.27, 2.42, 13.38], [5.97, 3.26, 14.24], [8.57, 1.58, 14.24], [8.57, 4.01, 15.13], [5.97, 0.84, 15.13], [4.85, 2.42, 15.99], [7.27, 0.0, 15.99], [8.11, 1.3, 16.86], [6.43, 3.54, 16.86], [8.85, 3.54, 17.74], [5.68, 1.3, 17.74], [7.27, 2.42, 18.61], [4.85, 0.0, 18.61], [8.39, 0.83, 19.51], [6.15, 4.02, 19.52], [6.12, 1.59, 20.37], [8.38, 3.23, 20.43], [7.18, 0.04, 21.17], [4.84, 2.47, 21.19], [5.73, 3.71, 22.11], [8.81, 0.98, 22.12], [6.41, 1.14, 23.04], [8.23, 3.54, 23.06], [4.74, 0.12, 23.72], [7.28, 2.38, 23.97], [6.04, 3.35, 24.77], [8.42, 1.34, 24.9], [8.64, 8.45, 7.24], [5.89, 6.09, 7.24], [7.27, 7.27, 8.22], [4.85, 4.84, 7.96], [8.45, 5.72, 8.91], [6.09, 8.81, 8.91], [6.17, 6.42, 9.94], [8.37, 8.11, 9.94], [7.27, 4.84, 10.75], [4.85, 7.27, 10.75], [5.69, 8.58, 11.6], [8.85, 5.96, 11.6], [6.43, 5.97, 12.52], [8.11, 8.57, 12.52], [4.85, 4.85, 13.38], [7.27, 7.27, 13.38], [5.97, 8.11, 14.24], [8.57, 6.43, 14.24], [8.57, 8.85, 15.13], [5.97, 5.68, 15.13], [4.85, 7.27, 15.99], [7.27, 4.85, 15.99], [8.11, 6.15, 16.86], [6.43, 8.39, 16.86], [8.85, 8.39, 17.74], [5.68, 6.15, 17.74], [7.27, 7.27, 18.61], [4.85, 4.85, 18.61], [8.44, 5.71, 19.54], [6.11, 8.84, 19.52], [6.2, 6.43, 20.44], [8.32, 8.11, 20.51], [7.29, 4.85, 21.26], [4.9, 7.3, 21.25], [5.74, 8.56, 22.19], [8.92, 5.89, 22.1], [6.61, 5.86, 23.26], [8.14, 8.31, 24.08], [4.93, 4.86, 23.78], [7.44, 6.71, 24.74], [5.44, 9.17, 25.42], [9.02, 5.79, 25.0], [2.22, 6.33, 37.56], [5.12, 5.36, 37.12], [3.19, 4.39, 35.75], [4.16, 7.3, 35.85], [5.13, 5.36, 34.26], [2.22, 6.33, 34.35], [4.16, 7.3, 32.85], [3.19, 4.39, 32.84], [2.17, 6.32, 31.35], [5.14, 5.36, 31.35], [3.13, 4.4, 29.9], [4.1, 7.29, 29.92], [5.1, 5.38, 28.55], [2.19, 6.37, 28.32], [4.75, 7.45, 26.1], [3.3, 4.51, 27.05], [4.15, 2.46, 37.56], [7.06, 1.48, 37.12], [5.12, 0.51, 35.75], [6.09, 3.42, 35.85], [7.06, 1.48, 34.26], [4.16, 2.45, 34.35], [6.1, 3.42, 32.85], [5.12, 0.51, 32.84], [4.16, 2.46, 31.35], [7.06, 1.49, 31.38], [5.12, 0.51, 29.91], [6.12, 3.4, 29.91], [7.11, 1.44, 28.49], [4.2, 2.47, 28.42], [5.95, 3.46, 26.61], [5.15, 0.42, 27.18], [8.03, 4.39, 37.56], [1.24, 3.42, 37.12], [9.0, 2.45, 35.75], [0.28, 5.36, 35.85], [1.25, 3.42, 34.26], [8.03, 4.39, 34.35], [0.28, 5.36, 32.85], [9.0, 2.45, 32.84], [8.06, 4.36, 31.37], [1.23, 3.43, 31.36], [9.04, 2.42, 29.88], [0.23, 5.36, 29.77], [1.22, 3.39, 28.31], [7.98, 4.25, 28.3], [0.07, 5.45, 26.67], [8.98, 2.22, 26.81], [0.28, 0.52, 37.56], [3.18, 9.24, 37.12], [1.25, 8.27, 35.75], [2.22, 1.48, 35.85], [3.19, 9.24, 34.26], [0.28, 0.51, 34.35], [2.22, 1.48, 32.85], [1.25, 8.27, 32.84], [0.33, 0.53, 31.36], [3.16, 9.25, 31.36], [1.21, 8.26, 29.87], [2.22, 1.52, 29.86], [3.15, 9.19, 28.51], [0.37, 0.52, 28.3], [2.64, 1.58, 26.46], [1.29, 8.32, 26.91], [6.09, 8.27, 37.56], [9.0, 7.3, 37.12], [7.06, 6.33, 35.75], [8.03, 9.24, 35.85], [9.0, 7.3, 34.26], [6.1, 8.27, 34.35], [8.03, 9.24, 32.85], [7.06, 6.33, 32.84], [6.11, 8.24, 31.37], [9.0, 7.28, 31.35], [7.16, 6.22, 29.86], [8.09, 9.29, 29.96], [8.91, 7.52, 28.36], [6.15, 8.2, 28.59], [7.34, 9.37, 25.63], [6.94, 6.24, 27.15]], "relaxed_positions_A": [[3.8, 3.6, 7.24], [1.05, 1.24, 7.24], [2.42, 2.42, 8.22], [0.0, 9.69, 7.96], [3.6, 0.88, 8.91], [1.24, 3.97, 8.91], [1.32, 1.58, 9.94], [3.52, 3.27, 9.94], [2.42, 9.69, 10.75], [9.69, 2.42, 10.75], [0.84, 3.73, 11.6], [4.0, 1.12, 11.6], [1.58, 1.12, 12.52], [3.26, 3.72, 12.52], [0.0, 0.0, 13.38], [2.42, 2.42, 13.38], [1.12, 3.26, 14.24], [3.72, 1.58, 14.24], [3.72, 4.01, 15.13], [1.12, 0.84, 15.13], [0.0, 2.42, 15.99], [2.42, 0.0, 15.99], [3.26, 1.3, 16.86], [1.58, 3.54, 16.86], [4.01, 3.54, 17.74], [0.84, 1.3, 17.74], [2.42, 2.42, 18.61], [0.0, 0.0, 18.61], [3.54, 0.83, 19.46], [1.32, 4.02, 19.44], [1.27, 1.55, 20.32], [3.56, 3.29, 20.34], [2.4, 9.69, 21.21], [9.67, 2.37, 21.2], [0.94, 3.64, 21.99], [3.91, 1.24, 22.03], [1.49, 1.14, 22.97], [3.31, 3.76, 23.06], [9.65, 9.62, 23.77], [2.37, 2.45, 23.81], [1.13, 3.32, 24.74], [3.44, 1.44, 24.76], [3.8, 8.45, 7.24], [1.05, 6.09, 7.24], [2.42, 7.27, 8.22], [0.0, 4.84, 7.96], [3.6, 5.72, 8.91], [1.24, 8.81, 8.91], [1.32, 6.42, 9.94], [3.52, 8.11, 9.94], [2.42, 4.84, 10.75], [9.69, 7.27, 10.75], [0.84, 8.58, 11.6], [4.0, 5.96, 11.6], [1.58, 5.97, 12.52], [3.26, 8.57, 12.52], [0.0, 4.85, 13.38], [2.42, 7.27, 13.38], [1.12, 8.11, 14.24], [3.72, 6.43, 14.24], [3.72, 8.85, 15.13], [1.12, 5.68, 15.13], [0.0, 7.27, 15.99], [2.42, 4.85, 15.99], [3.26, 6.15, 16.86], [1.58, 8.39, 16.86], [4.01, 8.39, 17.74], [0.84, 6.15, 17.74], [2.42, 7.27, 18.61], [0.0, 4.85, 18.61], [3.56, 5.7, 19.47], [1.29, 8.84, 19.46], [1.32, 6.43, 20.37], [3.55, 8.11, 20.38], [2.48, 4.87, 21.21], [9.68, 7.24, 21.23], [0.83, 8.54, 22.07], [4.07, 5.97, 22.08], [1.63, 5.97, 23.02], [3.24, 8.6, 22.98], [0.11, 4.71, 23.66], [2.45, 7.28, 23.88], [1.24, 8.25, 24.75], [3.8, 6.5, 24.7], [8.64, 3.6, 7.24], [5.89, 1.24, 7.24], [7.27, 2.42, 8.22], [4.85, 9.69, 7.96], [8.45, 0.88, 8.91], [6.09, 3.97, 8.91], [6.17, 1.58, 9.94], [8.37, 3.27, 9.94], [7.27, 9.69, 10.75], [4.85, 2.42, 10.75], [5.69, 3.73, 11.6], [8.85, 1.12, 11.6], [6.43, 1.12, 12.52], [8.11, 3.72, 12.52], [4.85, 0.0, 13.38], [7.27, 2.42, 13.38], [5.97, 3.26, 14.24], [8.57, 1.58, 14.24], [8.57, 4.01, 15.13], [5.97, 0.84, 15.13], [4.85, 2.42, 15.99], [7.27, 0.0, 15.99], [8.11, 1.3, 16.86], [6.43, 3.54, 16.86], [8.85, 3.54, 17.74], [5.68, 1.3, 17.74], [7.27, 2.42, 18.61], [4.85, 0.0, 18.61], [8.39, 0.83, 19.47], [6.14, 4.0, 19.48], [6.15, 1.56, 20.37], [8.39, 3.26, 20.38], [7.24, -0.05, 21.28], [4.87, 2.46, 21.19], [5.71, 3.72, 22.09], [8.81, 1.08, 22.08], [6.37, 1.14, 23.0], [8.2, 3.58, 23.02], [4.71, 0.15, 23.75], [7.26, 2.37, 23.92], [6.01, 3.31, 24.73], [8.37, 1.32, 24.84], [8.64, 8.45, 7.24], [5.89, 6.09, 7.24], [7.27, 7.27, 8.22], [4.85, 4.84, 7.96], [8.45, 5.72, 8.91], [6.09, 8.81, 8.91], [6.17, 6.42, 9.94], [8.37, 8.11, 9.94], [7.27, 4.84, 10.75], [4.85, 7.27, 10.75], [5.69, 8.58, 11.6], [8.85, 5.96, 11.6], [6.43, 5.97, 12.52], [8.11, 8.57, 12.52], [4.85, 4.85, 13.38], [7.27, 7.27, 13.38], [5.97, 8.11, 14.24], [8.57, 6.43, 14.24], [8.57, 8.85, 15.13], [5.97, 5.68, 15.13], [4.85, 7.27, 15.99], [7.27, 4.85, 15.99], [8.11, 6.15, 16.86], [6.43, 8.39, 16.86], [8.85, 8.39, 17.74], [5.68, 6.15, 17.74], [7.27, 7.27, 18.61], [4.85, 4.85, 18.61], [8.39, 5.69, 19.46], [6.13, 8.84, 19.49], [6.17, 6.44, 20.41], [8.37, 8.09, 20.41], [7.27, 4.86, 21.27], [4.86, 7.3, 21.24], [5.67, 8.57, 22.16], [8.91, 5.88, 22.03], [6.56, 5.87, 23.18], [8.15, 8.46, 23.21], [4.92, 4.88, 23.85], [7.41, 7.01, 24.48], [5.39, 9.23, 25.44], [8.93, 5.97, 24.85], [2.15, 6.38, 37.61], [5.05, 5.41, 37.17], [3.12, 4.44, 35.8], [4.09, 7.35, 35.9], [5.06, 5.41, 34.31], [2.15, 6.38, 34.4], [4.09, 7.34, 32.9], [3.12, 4.44, 32.89], [2.1, 6.37, 31.38], [5.06, 5.39, 31.39], [3.06, 4.47, 29.87], [4.03, 7.31, 29.91], [5.02, 5.44, 28.45], [2.12, 6.41, 28.18], [4.63, 7.48, 26.13], [3.28, 4.57, 26.87], [4.08, 2.5, 37.61], [6.99, 1.53, 37.17], [5.05, 0.56, 35.8], [6.02, 3.47, 35.9], [6.99, 1.53, 34.31], [4.09, 2.5, 34.4], [6.03, 3.47, 32.9], [5.06, 0.56, 32.89], [4.09, 2.51, 31.36], [6.99, 1.56, 31.39], [5.05, 0.55, 29.89], [6.05, 3.49, 29.88], [7.04, 1.54, 28.47], [4.11, 2.55, 28.36], [5.92, 3.54, 26.56], [5.04, 0.5, 27.21], [7.96, 4.44, 37.61], [1.18, 3.47, 37.17], [8.93, 2.5, 35.8], [0.21, 5.41, 35.9], [1.18, 3.47, 34.31], [7.96, 4.44, 34.4], [0.21, 5.41, 32.9], [8.93, 2.5, 32.89], [7.99, 4.4, 31.39], [1.17, 3.48, 31.37], [9.01, 2.46, 29.89], [0.18, 5.44, 29.76], [1.2, 3.51, 28.22], [7.98, 4.31, 28.24], [-0.08, 5.67, 26.6], [8.97, 2.31, 26.78], [0.21, 0.56, 37.61], [3.11, 9.28, 37.17], [1.18, 8.31, 35.8], [2.15, 1.53, 35.9], [3.12, 9.28, 34.31], [0.21, 0.56, 34.4], [2.15, 1.53, 32.9], [1.18, 8.31, 32.89], [0.27, 0.55, 31.39], [3.09, 9.29, 31.36], [1.11, 8.27, 29.86], [2.15, 1.56, 29.82], [3.04, 9.16, 28.47], [0.28, 0.56, 28.24], [2.54, 1.5, 26.48], [1.1, 8.37, 26.82], [6.02, 8.32, 37.61], [8.93, 7.34, 37.17], [6.99, 6.38, 35.8], [7.96, 9.28, 35.9], [8.93, 7.34, 34.31], [6.03, 8.31, 34.4], [7.96, 9.28, 32.9], [6.99, 6.37, 32.89], [6.03, 8.28, 31.38], [8.93, 7.33, 31.38], [7.08, 6.26, 29.89], [7.98, 9.33, 29.97], [8.77, 7.58, 28.33], [6.07, 8.25, 28.52], [7.26, 9.37, 26.03], [6.84, 6.24, 27.02]], "largest_force_eV_per_A": 0.129}, "notes_on_the_results": {"warnings": ["The joined cell has rearranged, moving an atom of O in HfGeO₄ by 1.5 Å, and another search could end elsewhere.", "The crystals have begun to react or mix, and the values include that. These atoms have lost at least half of their shortest bonds to their own crystal, and are bonded to the other: 1 O of HfGeO₄ (from Ge to Li)."]}, "run_times": ["structure search with the learned potential PET-MAD and D3 (248 atoms): 1,016 s on 16 vCPUs (AMD EPYC).", "r²SCAN+rVV10 potentials and edges of a bulk crystal in our DFT code (12 atoms): 6 s on 16 vCPUs (AMD EPYC).", "HSE06 band edges of a bulk crystal in our DFT code (12 atoms): 11 s on 16 vCPUs (AMD EPYC).", "r²SCAN+rVV10 relaxation of a slab in our DFT code, 3 runs (80 to 248 atoms): 71 to 2,833 s each on 16 vCPUs (AMD EPYC).", "r²SCAN+rVV10 single point of a slab in our DFT code (248 atoms): 490 s on 60 vCPUs (Intel Xeon).", "r²SCAN+rVV10 single point of a slab in our DFT code, 2 runs (80 to 168 atoms): 62 to 259 s each on 16 vCPUs (AMD EPYC)."]}